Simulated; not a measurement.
{"formula": "V7As4", "space_group": "C2/m", "property": "magnetic ground state among collinear orders", "method": {"name": "r²SCAN", "program": "dft", "known_error": "On metals of V to Ni other than oxides and halides in our tests, it told rightly whether a magnet has a net moment or is an antiferromagnet in 82 of 96, made strong magnets' net moments 14% too large on average, and gave moments to 13 of 22 that have no magnetic order. Its competing phases and elements may have used any of our builds. Put on one zero, their energies agreed within 0.13 meV per atom in nine of ten, but about one magnetic run in fifty ended in another state."}, "notes": ["The moments are spins alone, and a site's is that within a sphere whose radius is about 0.4 of its atom's shortest bond.", "A label such as V1 counts that element's sites, in the structure's order.", "Plain r²SCAN's moments in the antiferromagnetic metals that we tested were about right where the measured ones are large, but 1 to 2 μB too high where those are about 2 μB or less. Plain r²SCAN also gives moments, small or large, to many metals that have no magnetic order."], "caution": "Some of these results are doubtful; see the notes after them.", "structure": {"cell": {"a": 14.433, "b": 3.38, "c": 13.408, "beta": 104.74}, "sites": [["V", "2a", 0, 0, 0], ["V", "2d", 0, 0.5, 0.5], ["V", "4i", 0.0013, 0, 0.6541], ["V", "4i", 0.1814, 0, 0.5449], ["V", "4i", 0.194, 0, 0.3062], ["V", "4i", 0.2111, 0, 0.7918], ["V", "4i", 0.3383, 0, 0.0315], ["V", "4i", 0.4274, 0, 0.8274], ["As", "4i", 0.0613, 0, 0.8434], ["As", "4i", 0.1773, 0, 0.109], ["As", "4i", 0.3703, 0, 0.3381], ["As", "4i", 0.3716, 0, 0.6011]], "relaxed_in": "r²SCAN", "starting_structure": "a guess, made by putting other elements into another crystal's structure, and relaxing or resizing it with learned potentials"}, "values": {"magnetic_order": "antiferromagnetic", "kind_of_order_is_decided_in_this_method": true, "net_moment_μB_per_formula_unit": 0.0, "site_moments_μB": {"V1": [1.39, -1.39], "V2": [0.71, -0.71], "V3": [0.63, -0.63], "V4": [1.12, -1.12], "V5": [1.0, -1.0], "V6": [0.66, -0.66], "V7": [1.33, -1.33], "V8": [1.09, -1.09], "As1": [0.05, -0.05], "As2": [0.04, -0.04], "As3": [0.05, -0.05], "As4": [0.04, -0.04]}, "list_of_orders": [{"order": "the ground state's order (spins opposed in all of the V2–V3 pairs at 2.67 Å, all of the V5–V6 pairs at 2.72 Å, all of the V7–V7 pairs at 3.00 Å and all of the V1–V7 pairs at 3.00 Å)", "energy_meV_per_magnetic_atom": -37}, {"order": "spins opposed in all of the V2–V3 pairs at 2.67 Å, all of the V5–V6 pairs at 2.72 Å, none of the V7–V7 pairs at 3.00 Å and all of the V1–V7 pairs at 3.00 Å", "energy_meV_per_magnetic_atom": -22}, {"order": "spins opposed in all of the V2–V3 pairs at 2.67 Å, all of the V5–V6 pairs at 2.72 Å, all of the V7–V7 pairs at 3.00 Å and half of the V1–V7 pairs at 3.00 Å", "energy_meV_per_magnetic_atom": -21}, {"order": "spins opposed in all of the V2–V3 pairs at 2.67 Å and none of the V7–V7 pairs at 3.00 Å (0.2 to 0.8 μB on only 79% of the V)", "energy_meV_per_magnetic_atom": 0}]}, "ground_state": {"method": "r²SCAN", "program": "dft", "energy_above_hull_meV_per_atom": 55}, "notes_on_the_results": {"notes": ["By their coarse meshes of k-points, the list's energies can be several meV off.", "Spins are opposed in all of the V2–V3 pairs at 2.67 Å and in all of the V5–V6 pairs at 2.72 Å. The spins form alternating (010) layers, 1.7 Å apart.", "This is the lowest state found from 73 collinear starts. The list's distances and energies, per V, are from rougher runs with fewer k-points, on one structure close to the final one. With the two compared states relaxed and with the full k-points, this state lies 9.9 meV per V below the state that parallel spins led to. Some spins of a parallel start turned over by themselves, so there is no relaxed parallel state to compare with."]}}